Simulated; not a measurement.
{"formula": "CuNiCoSe4", "space_group": "Imma", "property": "magnetocrystalline anisotropy and orbital moments", "method": {"name": "r²SCAN with spin–orbit coupling, in the projected form, by second variation, summed by tetrahedra, without the spins' canting", "program": "dft", "known_error": "On 20 ferromagnetic metals in our tests, given their measured structures and orders, it had the measured easy direction for 16 and the anisotropy constant within a factor of two for 10, but another order can reverse its sign. r²SCAN has no unique form for spins that can tilt. On 60 random magnets with small cells, in the DFT code but with smearing, older PAW data and coarser k-meshes, the spin–orbit part in its multicollinear form, which we trust less, differed from the projected form's by a median of 21%, and had the other sign for 6."}, "notes": ["The anisotropy is for 0 K, and includes the dipolar energy. We haven't tested the orbital moments against measurements.", "The remaining notes are on the crystal's structure and ground state.", "Without a U, r²SCAN can turn an insulating sulfide or selenide with moments into a metal, as r²SCAN did GaV₄S₈ in our tests, though most such metals had no gap in HSE06 either."], "caution": "Some of these results are doubtful; see the notes after them.", "structure": {"cell": {"a": 7.039, "b": 7.138, "c": 9.982}, "sites": [["Cu", "4e", 0, 0.25, 0.6275], ["Ni", "4a", 0, 0, 0], ["Co", "4c", 0.25, 0.25, 0.25], ["Se", "8h", 0, 0.0265, 0.2401], ["Se", "8i", 0.2283, 0.25, 0.013]], "relaxed_in": "r²SCAN", "starting_structure": "a guess, made by putting other elements into another crystal's structure, and relaxing or resizing it with learned potentials"}, "values": {"anisotropy_constant_MJ_per_m3": 0.018, "anisotropy_energy_meV_per_magnetic_atom": 0.014, "easy_axis": "c", "hard_axis": "b", "direction_is_clear_of_the_k_point_error": true, "orbital_moments_μB": {"spins along c": {"Ni": 0.024, "Co": 0.002}, "spins along a": {"Ni": 0.018, "Co": 0.003}}}, "ground_state": {"method": "r²SCAN", "program": "dft", "energy_above_hull_meV_per_atom": 0, "magnetic_order": "ferromagnetic"}, "notes_on_the_results": {"notes": ["Spin–orbit coupling is added to the collinear state by second variation. In r²SCAN the spin moments within atomic spheres are Ni 0.36 μB.", "The easiest direction is c. Spins along a cost 0.0138 meV per magnetic atom more, and along b, the hardest, 0.0539. The barrier between the first two is K = 0.0177 MJ/m³, to within about 0.0086 from the k-points and how they are summed.", "In meV per magnetic atom, the energy along a less that along c is made of +0.0197 from spin–orbit coupling in second variation with smearing, −0.0058 from removing the smearing and +0.0000 from the dipolar fields between the atoms (without a sample's shape). Half the change in each element's spin–orbit energy is Cu −0.0086, Ni −0.0289, Co −0.0052, Se +0.0646. That splits what two elements cause together equally between them, and would add up to the first part if second order were exact.", "Orbital moments are means over a site's atoms, projected on orthogonalised (Löwdin) atomic orbitals, in second variation, and positive where parallel to the atom's spin.", "The elements' parts nearly cancel, so second variation may be far off a self-consistent result.", "The dipolar part is summed over the spin density of the run without spin–orbit coupling. It leaves out each atom's field on itself, taking an atom to be all the points that lie nearest to it.", "In its projected form, r²SCAN sees the spin density only along the direction that is being tested, so a tilt of the spins away from that direction has no exchange field. Symmetry lets the spins cant when they lie along some of these directions. The projected form leaves out the energy of that canting, which can exceed the whole anisotropy, and reverse its sign.", "The finest k-mesh has 1,536 points. The directions' energies are summed on it by tetrahedra, which have no smearing but converge more slowly with the k-mesh. The density, the spin and orbital moments and the elements' shares have a Gaussian smearing of 0.1 eV. The PAW data and the cutoff, of 561 eV, are the defaults of the DFT code.", "The remaining notes are on the crystal's structure and ground state.", "DFT often gives a metal weak moments that the real one lacks, so this one's may not be real."]}, "run_times": {"this_property": ["r²SCAN single point (14 atoms, 192 k-points, spin-polarised): 1.7 min on 8 vCPUs (Intel Xeon).", "NumPy and SciPy, dipolar sum over the spin density: 14 s on 8 vCPUs (Intel Xeon).", "r²SCAN single point with force-theorem magnetic anisotropy, continued from the converged state (14 atoms, 192 k-points, 1,536-point k-mesh for the non-self-consistent bands, spin-polarised): 4.3 min on 8 vCPUs (Intel Xeon).", "Together these used 50 vCPU-minutes."]}}